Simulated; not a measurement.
{"formula": "Cs2KLuSb2", "space_group": "Ibam", "property": "orbital make-up of the electronic states", "method": {"name": "r²SCAN+rVV10, with Löwdin's projections of the states", "program": "our DFT code", "known_error": "In our tests on 61 crystals, our DFT code and VASP agreed within 0.05 eV on a centre and 1 point on a share nine times in ten, but another choice of orbitals often changes a share by 10 to 60% of itself, and typically moves a centre by 0.1 eV, or by 0.3 for an early metal's d and 0.7 for a metal's p."}, "notes": ["Our DFT code projects the states on free atoms' orbitals, made orthogonal by Löwdin's method, and our own script averages over energy, so counts and shares are approximate.", "A shell's centre is the mean energy of the middle 80% of its filled states, over all its element's atoms, and its marks are the means around their 10% and 90% points. Its count includes its share of the bonds, so a formally empty shell has one too.", "Energies are from the valence-band top, and states are counted down to −12 eV, or −17 for Cs 5p, K 3p, Lu 5d, Sb 5s and Sb 5p. A shell may have gaps between its marks, so its centre is a mean and needn't be a level. Weight in a distant band can pull a mark far out, and the centre too.", "The shares of the highest filled and the lowest empty state are means over any states that are degenerate with them. Those within 0.3 eV can differ, since a flatter band nearby can outweigh that state.", "The rest of the states lies in shells that aren't named, such as most elements' outer s, or in no orbital, as between the atoms. At the lowest empty state it is so large that the named shells are a poor description. Most metals' empty p shells aren't projected on, so their neighbours' counts and shares take in part of that weight.", "The empty d shell of Cs isn't projected on, so the other atoms' shares take in part of that weight.", "The d shell of Lu is wide enough to take in part of the neighbours' states, so its weight in the filled states can be too high.", "r²SCAN puts Lu's filled 4f levels too high, so their centre is too shallow.", "These states are calculated without spin–orbit coupling, which would split Cs 5p, Lu 4f and Sb 5p.", "The remaining notes are on the crystal's structure and ground state.", "The gap in r²SCAN+rVV10 is typically 20 to 30% too narrow, by our tests."], "structure": {"cell": {"a": 8.024, "b": 17.225, "c": 7.553}, "sites": [["Cs", "8j", 0.2283, 0.1795, 0], ["K", "4a", 0, 0, 0.25], ["Lu", "4b", 0.5, 0, 0.25], ["Sb", "8j", 0.2002, 0.4034, 0]], "relaxed_in": "r²SCAN+rVV10", "starting_structure": "a guess, made by putting other elements into another crystal's structure, and relaxing or resizing it with learned potentials"}, "values": {"filled_shells": {"Cs 5p": {"electrons_per_atom": 6.0, "centre_eV": -9.58, "lower_mark_eV": -9.8, "upper_mark_eV": -9.4}, "K 3p": {"electrons_per_atom": 6.0, "centre_eV": -14.55, "lower_mark_eV": -14.7, "upper_mark_eV": -14.5}, "Lu 5d": {"electrons_per_atom": 1.9, "centre_eV": null, "lower_mark_eV": null, "upper_mark_eV": -0.6}, "Lu 4f": {"electrons_per_atom": 14.0, "centre_eV": -4.85, "lower_mark_eV": -4.9, "upper_mark_eV": -4.8}, "Sb 5s": {"electrons_per_atom": 1.7, "centre_eV": -7.85, "lower_mark_eV": -8.4, "upper_mark_eV": -7.2}, "Sb 5p": {"electrons_per_atom": 4.4, "centre_eV": -0.95, "lower_mark_eV": -2.1, "upper_mark_eV": -0.5}}, "shares_within_0.3_eV_of_the_valence_band_top_percent": {"Sb 5p": 89, "Lu 5d": 4, "the rest": 7}, "shares_within_0.3_eV_of_the_conduction_band_bottom_percent": {"Lu 5d": 62, "Sb 5p": 4, "Sb 5s": 1, "the rest": 33}, "shares_of_the_highest_filled_state_percent": {"Sb 5p": 94, "the rest": 6}, "shares_of_the_lowest_empty_state_percent": {"Lu 5d": 42, "the rest": 58}}, "ground_state": {"method": "r²SCAN+rVV10", "program": "our DFT code", "energy_above_hull_meV_per_atom": 0, "magnetic_order": "none"}, "notes_on_the_results": {"notes": ["Part of Lu 5d lies far down, among the s bands, which pull its lower mark down to −7.6 eV, and can pull its centre too, which comes out at −1.67 eV, so neither is given as a value.", "The highest energy at which Cs 5p holds most of the states is −9.39 eV, and the next band begins 0.95 eV above that. The highest energy at which K 3p holds most of the states is −14.44 eV, and the next band begins 4.55 eV above that."]}, "run_times": {"this_property": ["Our DFT code, r²SCAN+rVV10 single point with density of states (12 atoms, 4×4×4 k-mesh, 8×8×8 k-mesh for the density of states): 1.8 min on 16 vCPUs (Intel Xeon)."]}}